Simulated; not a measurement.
{"material": "P2₁/m ZrSe₃(001) on P-4m2 AlInP₂(001) [zincblende (100)]", "family": "junctions of semiconductors and insulators", "design": {"substrate": "AlInP2", "film": "ZrSe3", "fit": 1}, "method": "One abrupt interface between two stoichiometric slabs in vacuum, at 0 K, with the film strained to the substrate. Indices are on the axes of each space group's standard setting. Each crystal was relaxed beforehand in r²SCAN+rVV10 in VASP. The learned potential PET-MAD ranked its faces and endings, and with D3 chose the arrangement, and but for magnetic metals and some other magnets set the film's thinning and inner displacements and each slab's far face, which DFT holds as they are. r²SCAN+rVV10 in our DFT code (PAW, 480 eV, dipole correction) relaxed up to 6 Å on each side of the interface, and the same atoms of each slab alone, for up to three pairs of endings. The values are those of the pair with the highest work of separation less the cost of its two cuts, which is the potential's less what the bare slabs gain in DFT. Band edges are those of the unstrained bulk crystals in HSE06, plus any spin–orbit shift from r²SCAN in VASP, lined up by the atoms' potentials in each slab's middle, and followed to the interface along any field there.", "check_against_measurements": {"summary": "The valence offsets were compared with published measurements on 103 pairs, whatever face was measured, and the conduction offsets on 40, many of them derived from measured gaps. They were 0.91 and 0.93 eV off (root mean square). Half of the valence offsets were within 0.38 eV, but 19 missed by over 1 eV, and the worst by 3.9 eV. Sorted afterwards, those with a face that is said to be made neutral by a partly filled plane, or with a warning of a field, did no better than predicting no change, and those with a gap of over 6 eV were about 1.2 eV off. The work and the dipole are unchecked. About a fifth of the library was added after this comparison: most of its magnets, ordered alloys and semimetals, every crystal of over 24 atoms, and those with Pr, Nd or a noble gas.", "properties": {"valence offset": {"bar": "missed, with a mean error in a change of 0.92 eV, against a bar of 0.35 and 1.76 for predicting no change", "least_change_taken_as_resolved": "0.95 eV"}, "conduction offset": {"bar": "missed, with a mean error in a change of 0.70 eV, against a bar of 0.35 and 1.42 for predicting no change", "least_change_taken_as_resolved": "0.95 eV"}}}, "warnings": ["Under this face, AlInP₂'s ordered cell has planes with unlike shares of In and Al, where a random alloy's are alike. So its bare levels and the values belong to this ordering and ending, and needn't be the alloy's.", "AlInP₂ is a small ordered cell, which stands for a crystal whose mixed atoms are usually disordered. Its gap and band edges may differ from a random one's by a few tenths of an eV.", "Nothing tests how far the two crystals would react in time, or whether this interface could be grown. Other faces, endings or oxygen contents can give very different values."], "caution": "Some of these results are doubtful; see the notes after them.", "substrate": {"formula": "AlInP2", "space_group": "P-4m2", "lattice_lengths_A": [4.0, 4.0, 5.688], "face": "(001)", "cells_in_the_ending": 2, "outer_planes_before_relaxing": "In, P₂ at 1.5 Å, Al₂ at 2.8 Å", "on_the_relaxed_bare_face": "each element's outermost atom lies at a depth of 0.0 Å for In, 0.3 Å for P and 1.7 Å for Al", "hse06_gap_eV": 2.19, "r2scan_rvv10_gap_without_spin_orbit_coupling_eV": 1.84, "spin_orbit_coupling_included": true, "bare_ionisation_energy_eV": 5.24, "bare_electron_affinity_eV": 3.06}, "film": {"formula": "ZrSe3", "space_group": "P2_1/m", "lattice_lengths_A": [5.418, 3.761, 9.544], "face": "(001)", "cells_in_the_ending": 1, "outer_planes_before_relaxing": "Se₂, Zr at 1.7 Å, Se at 2.6 Å", "on_the_relaxed_bare_face": "each element's outermost atom lies at a depth of 0.0 Å for Se and 1.6 Å for Zr", "note": "The lattice lengths are the unstrained crystal's, and the bare levels the strained film's.", "hse06_gap_eV": 0.95, "r2scan_rvv10_gap_without_spin_orbit_coupling_eV": 0.56, "spin_orbit_coupling_included": true, "bare_ionisation_energy_eV": 5.72, "bare_electron_affinity_eV": 4.78}, "fit": "3 cells of ZrSe₃(001) on 4 of AlInP₂(001), with [100] along [110], in 64.0 Å² and 136 atoms; the film is strained by +4.4% and +0.3% in the plane and −0.5% along its normal", "values": {"valence_offset_eV": -0.22, "conduction_offset_eV": -1.46, "work_of_separation_J_per_m2": 0.31, "shortest_distance_across_A": 2.7, "interface_dipole_eV": 0.26, "alignment": "staggered (type II), with the lower conduction edge in ZrSe₃ and the higher valence edge in AlInP₂"}, "standard_errors": {}, "definitions": {"valence_offset_eV": "The film's valence edge less the substrate's.", "conduction_offset_eV": "The film's conduction edge less the substrate's.", "work_of_separation_J_per_m2": "The energy to part the interface into two relaxed slabs, with the film still strained.", "shortest_distance_across_A": "The shortest distance between an atom of the substrate and one of the film.", "interface_dipole_eV": "How far joining raises the film's levels against the substrate's, from where a common vacuum level puts them."}, "search": ["the learned potential PET-MAD, with D3's dispersion, relaxed 32 placings, and has a work of separation of 0.39 J/m² for this one", "AlInP₂(001) is made neutral by a partly filled outer plane, and ends, before relaxing and in 2 cells of its face, in In, P₂ at 1.5 Å, Al₂ at 2.8 Å", "ZrSe₃ ends, before relaxing and in one cell of its face, in Se₂, Zr at 1.7 Å, Se at 2.6 Å", "AlInP₂'s indices are on its ordered cell's axes, and its (001) is the (100) face of its parent zincblende"], "other_endings": [], "bonding": "shortest distance across 2.70 Å (Se–In, the film's atom first); contacts within 1.17 times their covalent radii and 0.7 Å of both atoms' shortest: Se–In 3.1 per nm² at 2.70–2.93 Å", "structure": {"cell_A": [[4.0, 4.0, 0.0], [-7.999, 7.999, 0.0], [0.0, 0.0, 64.0]], "symbols": "In P P Al Al P P In In P P Al Al P P In In P P Al Al P P In In P P Al Al P P In In P P Al Al P P In In P P Al Al P P In In P P Al Al P P In In P P Al Al P P In Se Se Zr Se Se Zr Se Se Se Se Zr Se Se Zr Se Se Se Se Zr Se Se Zr Se Se Se Se Zr Se Se Zr Se Se Se Se Zr Se Se Zr Se Se Se Se Zr Se Se Zr Se Se Se Se Zr Se Se Zr Se Se Se Se Zr Se Se Zr Se Se Se Se Zr Se Se Zr Se Se", "substrate_atoms": 64, "positions_from_the_learned_potential_A": [[-0.0, 0.01, 7.73], [-0.0, 5.65, 8.03], [-0.0, 2.36, 8.03], [2.0, 2.0, 9.39], [2.0, 6.0, 9.39], [2.02, 4.0, 10.71], [-2.02, 4.0, 10.71], [0.0, 0.0, 12.25], [0.0, 4.0, 12.25], [-0.0, 6.0, 13.8], [0.0, 2.0, 13.8], [2.0, 2.0, 15.1], [2.0, 6.0, 15.1], [2.0, 4.0, 16.39], [-2.0, 4.0, 16.39], [0.0, 0.0, 17.94], [0.0, 4.0, 17.94], [-0.0, 6.0, 19.49], [0.0, 2.0, 19.49], [2.0, 2.0, 20.78], [2.0, 6.0, 20.78], [2.0, 4.0, 22.08], [-2.0, 4.0, 22.08], [-4.0, 11.99, 23.68], [0.0, 3.98, 23.63], [-0.01, 5.97, 25.15], [0.02, 2.01, 25.2], [-5.99, 9.98, 26.57], [1.99, 6.01, 26.48], [2.28, 4.04, 27.84], [-2.37, 4.0, 27.78], [-0.06, 4.1, 28.43], [-4.0, 4.01, 7.73], [-4.0, 9.65, 8.03], [-4.0, 6.36, 8.03], [-2.0, 6.0, 9.39], [-2.0, 10.0, 9.39], [-1.98, 8.0, 10.71], [-6.02, 8.0, 10.71], [-4.0, 4.0, 12.25], [-4.0, 8.0, 12.25], [-4.0, 10.0, 13.8], [-4.0, 6.0, 13.8], [-2.0, 6.0, 15.1], [-2.0, 10.0, 15.1], [-2.0, 8.0, 16.39], [-6.0, 8.0, 16.39], [-4.0, 4.0, 17.94], [-4.0, 8.0, 17.94], [-4.0, 10.0, 19.49], [-4.0, 6.0, 19.49], [-2.0, 6.0, 20.78], [-2.0, 10.0, 20.78], [-2.0, 8.0, 22.08], [-6.0, 8.0, 22.08], [-0.0, 8.0, 23.66], [-4.0, 8.02, 23.65], [-4.0, 9.99, 25.21], [-4.03, 6.02, 25.16], [-2.03, 6.0, 26.46], [-6.0, 6.0, 26.54], [-1.68, 7.97, 27.77], [-6.25, 7.98, 27.9], [-3.93, 7.89, 28.69], [0.73, 3.88, 56.27], [2.38, 5.55, 56.25], [0.22, 6.04, 54.63], [-1.77, 4.05, 53.7], [1.56, 4.71, 52.66], [-0.43, 2.72, 51.74], [-2.58, 3.17, 50.13], [-1.0, 4.9, 50.07], [1.68, 4.77, 46.88], [-0.73, 2.51, 46.82], [-2.87, 2.96, 45.21], [-0.86, 4.96, 44.29], [-1.53, 1.62, 43.24], [0.48, 3.63, 42.33], [-1.67, 4.08, 40.72], [-0.09, 5.82, 40.66], [-1.4, 1.69, 37.47], [0.19, 3.42, 37.41], [-1.96, 3.87, 35.8], [0.02, 5.89, 34.84], [-0.61, 2.54, 33.83], [1.42, 4.54, 32.94], [-0.67, 5.05, 31.14], [0.92, 6.77, 31.37], [-1.93, 6.55, 56.27], [-0.29, 8.21, 56.25], [-2.45, 8.71, 54.63], [-4.44, 6.72, 53.7], [-1.11, 7.38, 52.66], [-3.1, 5.38, 51.74], [-5.24, 5.83, 50.13], [-3.66, 7.57, 50.07], [-0.98, 7.44, 46.88], [-3.39, 5.17, 46.82], [-5.54, 5.62, 45.21], [-3.52, 7.63, 44.29], [-4.2, 4.29, 43.24], [-2.19, 6.29, 42.33], [-4.33, 6.74, 40.72], [-2.75, 8.48, 40.66], [-4.07, 4.35, 37.47], [-2.48, 6.08, 37.41], [-4.62, 6.53, 35.8], [-2.62, 8.52, 34.86], [-3.28, 5.19, 33.83], [-1.33, 7.23, 32.85], [-3.7, 7.49, 31.37], [-1.75, 9.44, 31.32], [-4.6, 9.21, 56.27], [-2.96, 10.88, 56.25], [2.88, 3.37, 54.63], [0.9, 1.38, 53.7], [-3.77, 10.05, 52.66], [-5.77, 8.05, 51.74], [0.09, 0.5, 50.13], [1.67, 2.24, 50.07], [-3.65, 10.11, 46.88], [-6.06, 7.84, 46.82], [-0.2, 0.29, 45.21], [1.81, 2.3, 44.29], [-6.87, 6.96, 43.24], [-4.86, 8.96, 42.33], [1.0, 1.41, 40.72], [2.58, 3.15, 40.66], [-6.74, 7.02, 37.47], [-5.15, 8.75, 37.41], [0.71, 1.2, 35.8], [2.74, 3.19, 34.87], [-5.97, 7.88, 33.86], [-3.95, 9.86, 32.88], [1.91, 2.38, 31.25], [3.54, 4.06, 31.3]], "relaxed_positions_A": [[-0.0, 0.01, 7.73], [-0.0, 5.65, 8.03], [-0.0, 2.36, 8.03], [2.0, 2.0, 9.39], [2.0, 6.0, 9.39], [2.02, 4.0, 10.71], [-2.02, 4.0, 10.71], [0.0, 0.0, 12.25], [0.0, 4.0, 12.25], [0.0, 6.0, 13.8], [0.0, 2.0, 13.8], [2.0, 2.0, 15.1], [2.0, 6.0, 15.1], [2.0, 4.0, 16.39], [-2.0, 4.0, 16.39], [0.0, 0.0, 17.94], [0.0, 4.0, 17.94], [0.0, 6.0, 19.49], [0.0, 2.0, 19.49], [2.0, 2.0, 20.78], [2.0, 6.0, 20.78], [2.0, 4.0, 22.08], [-2.0, 4.0, 22.08], [-4.0, 12.0, 23.65], [0.0, 3.97, 23.62], [-0.01, 5.97, 25.14], [0.02, 2.0, 25.2], [-5.98, 9.99, 26.55], [1.98, 5.99, 26.46], [2.28, 4.03, 27.84], [-2.38, 4.0, 27.75], [-0.07, 4.08, 28.49], [-4.0, 4.01, 7.73], [-4.0, 9.65, 8.03], [-4.0, 6.36, 8.03], [-2.0, 6.0, 9.39], [-2.0, 10.0, 9.39], [-1.98, 8.0, 10.71], [-6.02, 8.0, 10.71], [-4.0, 4.0, 12.25], [-4.0, 8.0, 12.25], [-4.0, 10.0, 13.8], [-4.0, 6.0, 13.8], [-2.0, 6.0, 15.1], [-2.0, 10.0, 15.1], [-2.0, 8.0, 16.39], [-6.0, 8.0, 16.39], [-4.0, 4.0, 17.94], [-4.0, 8.0, 17.94], [-4.0, 10.0, 19.49], [-4.0, 6.0, 19.49], [-2.0, 6.0, 20.78], [-2.0, 10.0, 20.78], [-2.0, 8.0, 22.08], [-6.0, 8.0, 22.08], [-0.0, 8.0, 23.64], [-4.0, 8.03, 23.63], [-3.99, 10.0, 25.21], [-4.02, 6.03, 25.15], [-2.02, 6.01, 26.44], [-5.98, 6.02, 26.51], [-1.67, 7.98, 27.77], [-6.22, 7.99, 27.89], [-3.92, 7.93, 28.76], [0.73, 3.88, 56.27], [2.38, 5.55, 56.25], [0.22, 6.04, 54.63], [-1.77, 4.05, 53.7], [1.56, 4.71, 52.66], [-0.43, 2.72, 51.74], [-2.58, 3.17, 50.13], [-1.0, 4.9, 50.07], [1.69, 4.77, 46.88], [-0.72, 2.51, 46.82], [-2.87, 2.96, 45.21], [-0.86, 4.96, 44.29], [-1.53, 1.62, 43.24], [0.48, 3.63, 42.32], [-1.67, 4.08, 40.71], [-0.09, 5.82, 40.65], [-1.4, 1.69, 37.46], [0.19, 3.42, 37.4], [-1.96, 3.87, 35.8], [0.03, 5.88, 34.86], [-0.61, 2.54, 33.83], [1.41, 4.52, 32.95], [-0.7, 5.05, 31.18], [0.93, 6.74, 31.38], [-1.93, 6.55, 56.27], [-0.29, 8.21, 56.25], [-2.45, 8.71, 54.63], [-4.44, 6.72, 53.7], [-1.11, 7.38, 52.66], [-3.1, 5.38, 51.74], [-5.24, 5.83, 50.13], [-3.66, 7.57, 50.07], [-0.98, 7.44, 46.88], [-3.39, 5.17, 46.82], [-5.53, 5.62, 45.21], [-3.52, 7.63, 44.29], [-4.2, 4.29, 43.24], [-2.19, 6.29, 42.32], [-4.33, 6.74, 40.71], [-2.75, 8.48, 40.65], [-4.07, 4.35, 37.46], [-2.48, 6.08, 37.4], [-4.62, 6.53, 35.8], [-2.63, 8.53, 34.88], [-3.28, 5.19, 33.83], [-1.33, 7.25, 32.87], [-3.68, 7.48, 31.41], [-1.72, 9.45, 31.35], [-4.6, 9.21, 56.27], [-2.95, 10.88, 56.25], [2.88, 3.37, 54.63], [0.9, 1.38, 53.7], [-3.77, 10.05, 52.66], [-5.77, 8.05, 51.74], [0.09, 0.5, 50.13], [1.67, 2.24, 50.07], [-3.65, 10.11, 46.88], [-6.06, 7.84, 46.82], [-0.2, 0.29, 45.21], [1.81, 2.3, 44.29], [-6.86, 6.96, 43.24], [-4.85, 8.96, 42.32], [1.0, 1.41, 40.71], [2.58, 3.15, 40.65], [-6.74, 7.02, 37.46], [-5.15, 8.75, 37.4], [0.71, 1.2, 35.8], [2.73, 3.19, 34.89], [-5.98, 7.87, 33.85], [-3.94, 9.85, 32.88], [1.89, 2.38, 31.27], [3.54, 4.05, 31.31]], "largest_force_eV_per_A": 0.044}, "notes_on_the_results": {"warnings": ["AlInP₂'s bare levels, and so the dipole, are those of its partly filled plane, and may be far from a real surface's. So may the line-up, where the crystals hardly bond.", "The joined cell has next to no gap in r²SCAN, so the offsets depend on how the states there are filled."]}, "run_times": ["structure search with the learned potential PET-MAD and D3 (136 atoms): 186 s on 16 vCPUs (Intel Xeon).", "r²SCAN+rVV10 potentials and edges of a bulk crystal in our DFT code, 2 runs (4 to 8 atoms): 5 to 10 s each on 16 vCPUs (AMD EPYC).", "HSE06 band edges of a bulk crystal in our DFT code, 2 runs (4 to 8 atoms): 7 to 9 s each on 16 vCPUs (AMD EPYC).", "r²SCAN+rVV10 relaxation of a slab in our DFT code, 3 runs (64 to 136 atoms): 46 to 440 s each on 16 vCPUs (AMD EPYC).", "r²SCAN+rVV10 single point of a slab in our DFT code, 3 runs (64 to 136 atoms): 16 to 149 s each on 16 vCPUs (AMD EPYC)."]}